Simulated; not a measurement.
{"formula": "ScSi4B18C", "space_group": "C2/m", "property": "phonon spectrum", "method": {"name": "harmonic phonons by finite displacements in r²SCAN", "program": "The DFT code for the forces and phonopy 4.13 for the interpolation, with our own scripts for the force constants and sums", "known_error": "In our tests of r²SCAN on insulators without moments, the highest optical frequency at Γ, without any longitudinal shift, was typically 1.3% from the measured one (91 crystals) and the entropy at 298 K 1.2% (62), with nine in ten within about 6 and 4%, but one soft polar mode was 30% too low."}, "notes": ["The force constants are from frozen waves at 6 distinct wavevectors, on a superlattice that is at least 15 Å across.", "The LO–TO splitting is from Born charges and ε∞ found by perturbation theory with r²SCAN.", "The sums over the modes are given whether or not the crystal survives to each temperature, and leave out anharmonicity and thermal expansion.", "An instability between the calculated wavevectors could be missed, as could a weak one to a uniform strain.", "The Debye temperature is that of a Debye spectrum with the same mean frequency, and can lie far from the usual one, which rests on the sound waves.", "The dispersion's lines are in the reciprocal axes of the conventional cell, and run from Γ up to the wave that doubles the primitive cell. A point with * is interpolated, which is least sure for the lowest branches, and can make a real mode imaginary. At ζ = 0 the longitudinal modes have their shift for that direction. Only the lowest and the highest modes are listed, and … stands for the rest.", "Wavevectors q are in the reciprocal axes of the conventional cell.", "The remaining notes are on the crystal's structure and ground state.", "In an intermetallic compound, boride, carbide or silicide of a transition metal, the gap in r²SCAN can be too wide as well as too narrow."], "structure": {"cell": {"a": 12.193, "b": 9.961, "c": 7.83, "beta": 104.95}, "sites": [["Sc", "4e", 0.25, 0.25, 0], ["Si", "4i", 0.0715, 0, 0.9273], ["Si", "4i", 0.2357, 0, 0.1572], ["Si", "8j", 0.0403, 0.1932, 0.7575], ["B", "4i", 0.376, 0, 0.0627], ["B", "4i", 0.4881, 0, 0.7694], ["B", "8j", 0.035, 0.356, 0.9135], ["B", "8j", 0.1101, 0.41, 0.1265], ["B", "8j", 0.118, 0.2045, 0.393], ["B", "8j", 0.142, 0.3705, 0.4881], ["B", "8j", 0.1574, 0.2192, 0.6246], ["B", "8j", 0.1972, 0.3235, 0.3007], ["B", "8j", 0.2117, 0.0851, 0.5219], ["B", "8j", 0.2386, 0.1537, 0.325], ["C", "4i", 0.4482, 0, 0.5509]], "relaxed_in": "r²SCAN", "starting_structure": "a guess, made by putting other elements into another crystal's structure, and relaxing or resizing it with learned potentials"}, "values": {"has_imaginary_modes": false, "highest_frequency_cm-1": 1126, "optical_frequencies_at_gamma_cm-1": [87, 112, 115, 131, 136, 171, 191, 202, 212, 228, 231, 260, 292, 296, 299, 304, 322, 323, 343, 360, 365, 365, 370, 391, 395, 400, 403, 409, 416, 420, 425, 428, 433, 437, 445, 455, 467, 471, 471, 484, 495, 498, 506, 507, 510, 526, 539, 545, 553, 554, 555, 576, 581, 582, 587, 588, 590, 597, 597, 612, 615, 617, 617, 619, 629, 651, 652, 652, 660, 669, 669, 674, 676, 681, 681, 713, 713, 714, 721, 722, 725, 732, 740, 744, 745, 745, 747, 750, 752, 754, 759, 763, 764, 771, 773, 774, 781, 787, 787, 791, 792, 792, 808, 822, 824, 827, 827, 828, 830, 841, 842, 872, 894, 894, 898, 902, 905, 907, 909, 916, 919, 928, 928, 934, 938, 938, 946, 948, 948, 955, 961, 965, 972, 977, 980, 1045, 1051, 1052, 1056, 1118, 1125], "frequencies_at_zone_boundary_cm-1": {"q = (1, 0, 0)": [81, 104, 118, 122, 158, 171, 172, 172, 183, 192, 210, 213, 238, 258, 264, 269, 280, 288, 299, 313, 327, 344, 348, 348, 351, 364, 372, 379, 382, 390, 391, 408, 418, 422, 424, 425, 436, 450, 465, 471, 474, 480, 489, 498, 500, 504, 509, 518, 520, 526, 544, 551, 552, 557, 570, 576, 578, 588, 590, 593, 600, 602, 610, 612, 618, 621, 626, 627, 641, 651, 656, 662, 666, 675, 676, 680, 710, 711, 714, 719, 719, 723, 726, 727, 732, 733, 735, 736, 742, 749, 750, 751, 754, 754, 759, 761, 762, 767, 770, 780, 783, 785, 792, 798, 799, 807, 807, 827, 832, 836, 836, 842, 842, 847, 873, 886, 891, 898, 898, 899, 900, 914, 914, 919, 921, 934, 934, 935, 939, 940, 949, 951, 953, 959, 965, 968, 982, 985, 1041, 1053, 1053, 1053, 1117, 1125], "q = (0, 0, 1/2)": [86, 111, 127, 130, 134, 160, 164, 165, 169, 174, 197, 221, 236, 247, 255, 257, 289, 295, 312, 327, 331, 337, 341, 360, 361, 364, 379, 381, 383, 387, 393, 404, 412, 430, 432, 446, 448, 455, 456, 458, 465, 473, 479, 491, 493, 503, 505, 517, 518, 549, 555, 558, 559, 565, 568, 569, 577, 580, 581, 591, 597, 606, 610, 614, 624, 630, 636, 640, 640, 647, 657, 660, 663, 670, 674, 683, 692, 696, 704, 711, 716, 720, 726, 730, 732, 733, 739, 744, 744, 744, 747, 748, 753, 753, 754, 768, 773, 776, 778, 782, 785, 787, 792, 792, 801, 807, 817, 819, 826, 829, 832, 835, 843, 855, 873, 891, 894, 898, 899, 899, 901, 909, 912, 917, 924, 926, 937, 941, 942, 944, 945, 952, 953, 961, 963, 974, 976, 984, 1046, 1047, 1048, 1059, 1117, 1125], "q = (1, 0, 1/2)": [94, 114, 118, 131, 150, 158, 163, 172, 182, 187, 195, 204, 206, 211, 255, 268, 294, 308, 316, 320, 321, 343, 343, 359, 365, 365, 387, 389, 392, 395, 398, 413, 415, 423, 429, 431, 439, 451, 462, 478, 487, 487, 492, 501, 507, 508, 508, 515, 532, 540, 541, 543, 545, 548, 552, 554, 577, 579, 582, 582, 590, 594, 602, 605, 611, 615, 629, 634, 634, 651, 661, 671, 674, 678, 678, 703, 707, 708, 712, 717, 719, 720, 725, 726, 731, 737, 738, 743, 743, 747, 750, 750, 753, 754, 758, 762, 767, 768, 773, 774, 783, 784, 787, 795, 795, 816, 821, 827, 828, 830, 832, 842, 844, 844, 874, 890, 892, 895, 904, 904, 908, 913, 913, 920, 921, 927, 937, 938, 939, 941, 946, 949, 956, 957, 958, 967, 982, 988, 1036, 1049, 1056, 1058, 1117, 1126], "q = (1/2, 1/2, 0)": [105, 113, 127, 134, 141, 148, 156, 166, 168, 174, 195, 225, 231, 245, 252, 260, 293, 303, 304, 315, 338, 339, 346, 357, 359, 368, 370, 376, 386, 394, 397, 405, 407, 419, 428, 442, 449, 454, 462, 467, 467, 473, 486, 490, 496, 503, 506, 508, 524, 548, 556, 556, 561, 566, 569, 572, 575, 578, 588, 595, 598, 598, 607, 611, 618, 630, 631, 641, 646, 652, 656, 656, 661, 668, 672, 677, 691, 704, 708, 712, 715, 723, 723, 730, 732, 737, 740, 741, 745, 749, 750, 750, 754, 756, 757, 764, 764, 769, 776, 778, 785, 785, 790, 794, 800, 811, 818, 819, 828, 830, 834, 838, 841, 850, 872, 890, 896, 896, 899, 901, 904, 911, 916, 919, 922, 932, 934, 937, 941, 942, 948, 948, 954, 957, 964, 975, 978, 984, 1044, 1051, 1053, 1053, 1121, 1121], "q = (1/2, 1/2, 1/2)": [110, 112, 130, 136, 144, 145, 172, 175, 183, 194, 203, 214, 240, 252, 265, 280, 288, 293, 307, 309, 317, 333, 335, 346, 353, 368, 374, 378, 385, 386, 400, 415, 416, 420, 426, 433, 439, 455, 460, 463, 479, 484, 487, 491, 496, 503, 504, 516, 526, 533, 542, 545, 549, 559, 572, 574, 582, 587, 588, 593, 595, 604, 606, 612, 619, 620, 624, 636, 636, 653, 654, 663, 672, 675, 687, 691, 698, 705, 709, 716, 720, 721, 724, 725, 733, 736, 737, 738, 742, 745, 748, 751, 754, 754, 757, 759, 760, 774, 774, 777, 784, 788, 791, 796, 802, 812, 812, 821, 828, 836, 836, 840, 843, 848, 873, 888, 895, 898, 898, 900, 902, 910, 914, 915, 923, 925, 938, 938, 940, 944, 945, 948, 953, 960, 961, 975, 977, 987, 1041, 1047, 1054, 1057, 1121, 1121]}, "dispersion_cm-1": {"(ζ, 0, 0)": {"ζ = 0": [0, 0, 0, 87, 112, 121, 131, 162, 171, 193, 202, 212, 231, 234, 260, 292, 296, "…", 1051, 1052, 1056, 1118, 1125], "ζ = 1/2*": [74, 109, 109, 116, 125, 126, 155, 169, 173, 192, 206, 212, 232, 233, 237, "…", 1052, 1052, 1055, 1117, 1125], "ζ = 1": [81, 103, 118, 122, 158, 171, 172, 172, 183, 192, 210, 213, 238, 258, 264, "…", 1053, 1053, 1053, 1117, 1125]}, "(0, ζ, 0)": {"ζ = 0": [0, 0, 0, 104, 115, 128, 136, 141, 171, 191, 202, 212, 228, 237, 263, 292, 297, "…", 1051, 1051, 1056, 1118, 1125], "ζ = 1/2*": [94, 109, 110, 130, 143, 143, 154, 155, 185, 195, 200, 219, 222, 231, 255, "…", 1051, 1052, 1054, 1121, 1121], "ζ = 1": [81, 103, 118, 122, 158, 171, 172, 172, 183, 192, 210, 213, 238, 258, 264, "…", 1053, 1053, 1053, 1117, 1125]}, "(0, 0, ζ)": {"ζ = 0": [0, 0, 0, 87, 112, 130, 131, 137, 181, 193, 202, 212, 231, 237, 260, 292, 296, "…", 1051, 1051, 1056, 1118, 1125], "ζ = 1/4*": [80, 86, 97, 112, 121, 133, 135, 139, 179, 188, 207, 211, 231, 235, 250, "…", 1045, 1049, 1049, 1058, 1117, 1125], "ζ = 1/2": [86, 111, 127, 130, 134, 160, 164, 165, 169, 174, 197, 221, 236, 247, 255, "…", 1047, 1048, 1059, 1117, 1125]}}, "density_of_states": {"bin_width_cm-1": 100, "percent_of_modes": [1, 6, 5, 9, 10, 11, 11, 19, 10, 13, 3, 1]}, "mean_frequency_cm-1": 631, "mean_frequency_by_element_cm-1": {"Sc": 140, "Si": 385, "B": 708, "C": 734}, "debye_temperature_of_the_mean_frequency_K": 1211, "widest_gap_cm-1": 58, "branch_groups": [{"branches": 114, "range_cm-1": [0, 855], "kinetic_energy_percent": {"B": 71, "Si": 21}}, {"branches": 1, "range_cm-1": [872, 874], "kinetic_energy_percent": {"B": 96}}, {"branches": 23, "range_cm-1": [886, 988], "kinetic_energy_percent": {"B": 89}}, {"branches": 4, "range_cm-1": [1036, 1059], "kinetic_energy_percent": {"B": 100}}, {"branches": 2, "range_cm-1": [1117, 1126], "kinetic_energy_percent": {"B": 100}}], "zero_point_energy_meV_per_atom": 117.4, "vibrational_free_energy_meV_per_atom": {"50 K": 117, "100 K": 117, "200 K": 114, "298 K": 108, "600 K": 63, "1000 K": -45}, "vibrational_entropy_J_per_K_mol_atoms": {"50 K": 0.2, "100 K": 1.1, "200 K": 4.3, "298 K": 8.3, "600 K": 20.0, "1000 K": 31.2}, "isochoric_heat_capacity_J_per_K_mol_atoms": {"50 K": 0.6, "100 K": 2.4, "200 K": 7.5, "298 K": 12.6, "600 K": 20.3, "1000 K": 23.1}, "isochoric_specific_heat_at_298_K_J_per_g_K": 0.83, "mean_on_site_force_constant_N_per_m": {"Sc": 62, "Si": 287, "B": 347, "C": 410}, "rms_displacement_along_one_axis_at_298_K_Å": {"Sc": 0.102, "Si": 0.06, "B": 0.059, "C": 0.053}, "rms_displacement_along_one_axis_at_0_K_Å": {"Sc": 0.054, "Si": 0.043, "B": 0.051, "C": 0.047}, "rms_displacement_by_axis_at_298_K_Å": {"Sc": {"a": 0.098, "b": 0.105, "c": 0.099}, "Si": {"a": 0.059, "b": 0.06, "c": 0.06}, "B": {"a": 0.059, "b": 0.059, "c": 0.059}, "C": {"a": 0.053, "b": 0.054, "c": 0.053}}}, "ground_state": {"method": "r²SCAN", "program": "dft", "energy_above_hull_meV_per_atom": 0, "magnetic_order": "none"}, "notes_on_the_results": {"notes": ["The optical frequencies at Γ are without the shift of the longitudinal modes, which takes none above the highest.", "The zone's boundary is listed only where a wave doubles the cell. The softest mode there has 89% of its kinetic energy on Sc, and moves the atoms mostly along b. Sc moves furthest."]}, "run_times": {"this_property": ["r²SCAN single point, 346 runs: from 20 s (48 atoms, 4×4×4 k-mesh) to 97 s (96 atoms, 32 k-points) on 16 vCPUs (Intel Xeon), summing to 4.7 h.", "r²SCAN DFPT permittivity and Born charges with their ground state (48 atoms, 50 k-points, further k-points of its own for the field's response): 2.3 min on 16 vCPUs (Intel Xeon).", "phonopy, phonon spectrum and thermal properties from given force constants (48 atoms): 53 s on 4 vCPUs (Intel Xeon).", "phonopy, phonon density of states from given force constants (48 atoms): 7 s on 4 vCPUs (Intel Xeon).", "phonopy, phonon dispersion from given force constants (48 atoms): 3 s on 4 vCPUs (Intel Xeon).", "Together these used 76 vCPU-hours."]}}